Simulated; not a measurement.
{"formula": "CrVS4", "space_group": "P-6m2", "property": "a calculation that gave no result", "of": {"calculation": "magnetocrystalline anisotropy", "settings": {"functional": "r2SCAN", "self-consistent": false}}, "method": {"name": "magnetocrystalline anisotropy, for the crystal as relaxed in r²SCAN+rVV10", "program": "dft"}, "notes": ["The remaining notes are on the crystal's structure and ground state.", "r²SCAN+rVV10 can choose the wrong magnetic order, or give one to a crystal that really has none."], "caution": "The crystal's structure or ground state is in some doubt; see the notes after the results.", "structure": {"cell": {"a": 3.147, "c": 12.162}, "sites": [["Cr", "1a", 0, 0, 0], ["V", "1d", "1/3", "2/3", 0.5], ["S", "2g", 0, 0, 0.3777], ["S", "2h", "1/3", "2/3", 0.1188]], "relaxed_in": "r²SCAN+rVV10", "starting_structure": "a guess, made by putting other elements into another crystal's structure, and relaxing or resizing it with learned potentials"}, "ground_state": {"method": "r²SCAN+rVV10", "program": "dft", "energy_above_hull_meV_per_atom": 103, "magnetic_order": "ferrimagnetic"}, "notes_on_the_results": {"notes": ["The anisotropy is not settled, since the spins' response to spin–orbit coupling comes out unstable. An unstable response may be the method's fault, or the calculated collinear order may be no minimum.", "The remaining notes are on the crystal's structure and ground state.", "The crystal's relaxation began in space group P3m1 with 6 atoms in the primitive cell, and ended within 0.03 Å of the higher symmetry of space group P-6m2.", "In its magnetic order, a distortion strains the crystal by up to 0.2% and shifts atoms by up to 0.01 Å, which is averaged out in the structure that is given.", "Calculated moments can open a gap as narrow as this crystal's in one that is really a metal, as r²SCAN's do in TaSe₂, though a real gap may also be wider."]}, "run_times": {"this_calculation": ["r²SCAN single point with force-theorem magnetic anisotropy, stopped by an error, 3 runs (24 atoms, 50 k-points, spin-polarised): 2.2 to 4.0 min each on 16 vCPUs (AMD EPYC), summing to 9.3 min."]}}